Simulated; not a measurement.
{"reaction": "ScBr3 + TiCl4 → ScBr2Cl + TiBrCl3", "what": "Exchange of ligands in the gas: Br on Sc changes places with Cl on the Ti of TiCl4.", "about": "One reaction of two uncharged molecules in the gas. The first is a precursor for atomic layer or chemical vapour deposition, a fragment of one or the product of its earlier exchanges, and the other a co-reactant, etchant, by-product or radical that it may meet. Such reactions run where doses overlap, and are only analogues of those on a surface. The reaction was listed by rule, so the same pair may react faster in another way, and its molecules may never have been made. Each is taken as a monomer, though some, such as BH3 and many of Al's, dimerise. Formulas show which atoms are joined, and no multiple bonds.", "method": {"program": "PySCF 2.15.1, in Gaussian basis sets with density fitting. Elements beyond Kr have scalar-relativistic core potentials, and lighter ones no relativity.", "search": "The learned potential OrbMol-v2 searched each molecule's shapes, conformers and spins. It sought the path from random guesses with the bonds half made, and by drawing the free molecules together, and followed each saddle down on both sides. Isomers of one complex are taken to interconvert freely.", "structures": "The lowest few forms of each molecule and the lowest path's saddles were relaxed in ωB97X-D3(BJ), in def2-TZVP with def2-SVP on C and H. So were that path's intermediates, and the reactants' complex and the deepest one where the potential binds them by over 34 kJ/mol, in one whole spin. That functional also gave the harmonic vibrations (by finite differences), the dipoles, the Mayer bond orders and the Hirshfeld charges, whose free atoms are spherical, spin-restricted Hartree–Fock ones.", "energies": "Single points on those structures in def2-TZVPD, with no counterpoise correction. ωB97M-V is the main method, and each molecule has the spin that is lowest in it. Open shells are unrestricted, and so is a singlet saddle, pair's complex or molecule with a partly filled d shell, where ωB97X-D3(BJ) finds that lower. Those states were tested for stability only in that functional, from which the others start. The d⁰ molecules of Cr, Ru and Os were tested too, unless a doubt says otherwise, but are taken as open shells only where all four functionals prefer that by 8 kJ/mol or more, since exact exchange favours it. Other singlet molecules are restricted and untested. r²SCAN has no exact exchange, and usually puts barriers too low. Spin–orbit coupling is left out, but for the levels of free O, OH and halogen atoms, which are from separate first-order PBE0 runs in our DFT code.", "CCSD(T)": "On restricted Hartree–Fock orbitals with a frozen core, in def2-TZVPP, plus MP2's change on going to def2-QZVPP. It isn't extrapolated to a complete basis. Transition metals' outer s and p shells, and the d shells of Ga to Br and In to I, are correlated in these valence bases with no counterpoise correction, which overbinds their saddles and complexes (by up to 26 kJ/mol, or 39%, in a few tests in MP2).", "thermal_terms": "Ideal gases at 1 bar, of rigid rotors with unscaled harmonic vibrations, each in one conformer. The entropy of modes under about 100 cm⁻¹ is damped by Grimme's formula. All the methods share these terms.", "rates": "Transition-state theory from the free reactants over each saddle, with Eckart's tunnelling. That is in series with their meeting, as hard spheres 5 Å across, and with the products' parting, by detailed balance with such a meeting (or for a single product, with its falling apart at kT/h). They're forward rates, in the limit of high pressure, with any complex in a steady state. An error of 10 kJ/mol changes one eightfold at 300 °C. The shared entropies' error can be tenfold too, and isn't in the spread."}, "known_errors": ["Against measurements on small molecules, ωB97M-V missed three of our five marks. Its reaction enthalpies are off by 7 kJ/mol on average (8%) in 27 cases with no transition metal, which passed, and by 20 (24%) in 14 with one, which missed. Its 16 rates of abstraction are off threefold on average, which passed. Its 12 other rates are off twentyfold, and their changes between like cases by 106%, which missed. The worst are its only two of transition metals: Ti(NMe2)4 with NH3 is ten million times too slow, for no known reason, and Fe(CO)4 with H2, which changes spin, 20,000 times too fast. Its 20 activation energies are off by 7 kJ/mol (42%), which missed. In that order CCSD(T), which lacks that Ti case, is off by 6%, 16%, elevenfold, eightfold and 21%. Four more cases have no calculated rate. Nearly all the rates are of silanes and germanes, and none is of Mo, W, Ru, Rh or Ir, nor of an exchange between centres, a silylation, an addition to an oxo or a transfer of O.", "In 47 random cases with a rate, most of them small, a separate search from other random starts gave one over ten times higher in 1 (2%), by 300,000 times, and over ten times lower in 2.", "DFT refines only the potential's lowest saddle for a stage, unless that fails. "], "molecules": {"ScBr3": {"spin": "singlet", "reacting_bonds": ["Sc–Br 2.41 Å, order 1.12"], "charges_e": ["Sc +0.59"], "dipole_D": 0.01, "symmetry_number": 6}, "TiCl4": {"spin": "singlet", "reacting_bonds": ["Ti–Cl 2.16 Å, order 1.20"], "dipole_D": 0.0, "symmetry_number": 12}, "ScBr2Cl": {"spin": "singlet", "reacting_bonds": ["Sc–Cl 2.26 Å, order 1.11"], "charges_e": ["Sc +0.63"], "dipole_D": 0.03, "symmetry_number": 2}, "TiBrCl3": {"spin": "singlet", "reacting_bonds": ["Ti–Br 2.30 Å, order 1.21"], "dipole_D": 0.17, "symmetry_number": 3}}, "reaction_enthalpy_at_298_K_kJ_mol": {"ωB97M-V": 1.1, "PW6B95-D3(BJ)": -0.2, "PBE0-D3(BJ)": 0.4, "r²SCAN-D4": 0.4, "CCSD(T)": -0.7, "range": "1.8 kJ/mol, of values near zero", "signs": "too near zero to tell"}, "of_which_zero_point_kJ_mol": -0.2, "reaction_entropy_at_298_K_J_mol_K": 21.4, "ωB97M-V_reaction_free_energy_at_1_bar_kJ_mol": {"100 °C": -6.9, "200 °C": -8.9, "300 °C": -11.0, "400 °C": -13.0}, "paths": [{"whole_spin": "singlet", "tries": 64, "path": "The lowest found. A lower one may exist.", "stages": [{"no_barrier": "On the potential the free reactants can fall together into an intermediate with both the old and the new bonds with no barrier. ωB97X-D3(BJ) single points at 21 places on that approach, from +1 to -115 kJ/mol over those molecules in their lowest spins, show none over 4 kJ/mol, though one between two of them wouldn't show, and that functional and basis tend to bind more than ωB97M-V does."}, {"no_barrier": "On the potential the free products can fall together into an intermediate with both the old and the new bonds with no barrier. ωB97X-D3(BJ) single points at 18 places on that approach, from +1 to -117 kJ/mol over those molecules in their lowest spins, show none over 4 kJ/mol, though one between two of them wouldn't show, and that functional and basis tend to bind more than ωB97M-V does."}], "lowest_complexes_found": [{"what": "an intermediate with both the old and the new bonds", "enthalpy_over_the_free_reactants_at_298_K_kJ_mol": {"ωB97M-V": -74.3, "PW6B95-D3(BJ)": -80.6, "PBE0-D3(BJ)": -78.6, "r²SCAN-D4": -72.5, "range": "8.1 kJ/mol, 11% of their mean size", "signs": "agree"}, "entropy_at_298_K_J_mol_K": -154.3, "parting": ["Sc–Br 2.58 Å, order 0.58", "Ti–Cl 2.54 Å, order 0.53"], "forming": ["Sc–Cl 2.39 Å, order 0.66", "Ti–Br 2.54 Å, order 0.69"], "charge_on_the_first_reactants_atoms_e": -0.01}, {"what": "the products' complex", "enthalpy_over_the_free_reactants_at_298_K_kJ_mol": {"ωB97M-V": -75.2, "PW6B95-D3(BJ)": -83.7, "PBE0-D3(BJ)": -80.2, "r²SCAN-D4": -75.3, "range": "8.5 kJ/mol, 11% of their mean size", "signs": "agree"}, "entropy_at_298_K_J_mol_K": -155.1, "parting": ["Sc–Br 4.21 Å, order 0.00", "Ti–Cl 2.50 Å, order 0.57"], "forming": ["Sc–Cl 2.40 Å, order 0.64", "Ti–Br 2.28 Å, order 1.33"], "other_bonds_between_the_two": ["Sc–Cl 2.43 Å, order 0.58"], "charge_on_the_first_reactants_atoms_e": 0.0}]}], "rates": {"no_saddle": "The methods enter only by the reaction's free energy, so their agreement says nothing of the rate's error.", "°C": [100, 200, 300, 400], "log10_rate_constant_cm3_per_molecule_and_s": {"hard spheres": [-9.7, -9.7, -9.6, -9.6]}, "ωB97M-V_log10_chance_per_collision": [0.0, 0.0, 0.0, 0.0], "ωB97M-V_limited_at_300_°C_by": "the reactants' meeting, so this is only a ceiling, and the need to line up can make the real rate far lower"}, "run_times": ["search over shapes, conformers and spins, with the learned potential OrbMol-v2, 4 runs (4 to 5 atoms): 16 to 21 s each on 4 vCPUs (AMD EPYC, Intel Xeon).", "ωB97X-D3(BJ) relaxations and vibrations, and single points in four functionals, in PySCF, 4 runs (4 to 5 atoms): 132 to 191 s each on 8 vCPUs (AMD EPYC).", "search for a reaction's path, with the learned potential OrbMol-v2 (9 atoms): 149 s on 16 vCPUs (Intel Xeon).", "ωB97X-D3(BJ) single points along a path, in PySCF, 2 runs (9 atoms): 775 to 883 s each on 16 vCPUs (AMD EPYC, Intel Xeon).", "ωB97X-D3(BJ) relaxation of a complex, its vibrations, and single points in four functionals, in PySCF, 2 runs (9 atoms): 1,970 to 2,577 s each on 16 vCPUs (AMD EPYC).", "CCSD(T) in a triple-zeta basis, and MP2 in that and a quadruple-zeta one, in PySCF, 4 runs (4 to 5 atoms): 346 to 705 s each on 8 vCPUs (AMD EPYC)."]}